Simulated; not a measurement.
{"material": "I4₁/amd HfSiO₄(101) on P-43m Cu₃TaSe₄(110)", "family": "junctions of semiconductors and insulators", "design": {"substrate": "Cu3TaSe4", "film": "HfSiO4", "fit": 1}, "method": "One abrupt interface between two stoichiometric slabs in vacuum, at 0 K, with the film strained to the substrate. Indices are on the axes of each space group's standard setting. Each crystal was relaxed beforehand in r²SCAN+rVV10 in VASP. The learned potential PET-MAD ranked its faces and endings, and with D3 chose the arrangement, and but for magnetic metals and some other magnets set the film's thinning and inner displacements and each slab's far face, which DFT holds as they are. r²SCAN+rVV10 in our DFT code (PAW, 480 eV, dipole correction) relaxed up to 6 Å on each side of the interface, and the same atoms of each slab alone, for up to three pairs of endings. The values are those of the pair with the highest work of separation less the cost of its two cuts, which is the potential's less what the bare slabs gain in DFT. Band edges are those of the unstrained bulk crystals in HSE06, plus any spin–orbit shift from r²SCAN in VASP, lined up by the atoms' potentials in each slab's middle, and followed to the interface along any field there.", "check_against_measurements": {"summary": "The valence offsets were compared with published measurements on 103 pairs, whatever face was measured, and the conduction offsets on 40, many of them derived from measured gaps. They were 0.91 and 0.93 eV off (root mean square). Half of the valence offsets were within 0.38 eV, but 19 missed by over 1 eV, and the worst by 3.9 eV. Sorted afterwards, those with a face that is said to be made neutral by a partly filled plane, or with a warning of a field, did no better than predicting no change, and those with a gap of over 6 eV were about 1.2 eV off. The work and the dipole are unchecked. About a fifth of the library was added after this comparison: most of its magnets, ordered alloys and semimetals, every crystal of over 24 atoms, and those with Pr, Nd or a noble gas.", "properties": {"valence offset": {"bar": "missed, with a mean error in a change of 0.92 eV, against a bar of 0.35 and 1.76 for predicting no change", "least_change_taken_as_resolved": "0.95 eV"}, "conduction offset": {"bar": "missed, with a mean error in a change of 0.70 eV, against a bar of 0.35 and 1.42 for predicting no change", "least_change_taken_as_resolved": "0.95 eV"}}}, "warnings": ["Nothing tests how far the two crystals would react in time, or whether this interface could be grown. Other faces, endings or oxygen contents can give very different values."], "caution": "Some of these results are doubtful; see the notes after them.", "substrate": {"formula": "Cu3TaSe4", "space_group": "P-43m", "lattice_lengths_A": [5.619, 5.619, 5.619], "face": "(110)", "cells_in_the_ending": 1, "outer_planes_before_relaxing": "CuSe, CuTaSe₂ at 2.0 Å (the cut goes through a plane of Cu₂Se₂, and leaves it partly filled, with CuSe)", "on_the_relaxed_bare_face": "each element's outermost atom lies at a depth of 0.0 Å for Se, 0.4 Å for Cu and 2.0 Å for Ta", "hse06_gap_eV": 2.39, "r2scan_rvv10_gap_without_spin_orbit_coupling_eV": 1.74, "spin_orbit_coupling_included": true, "bare_ionisation_energy_eV": 5.32, "bare_electron_affinity_eV": 2.92}, "film": {"formula": "HfSiO4", "space_group": "I4_1/amd", "lattice_lengths_A": [6.557, 6.557, 5.963], "face": "(101)", "cells_in_the_ending": 1, "outer_planes_before_relaxing": "Hf, O₃ at 0.4 Å, SiO at 1.1 Å, SiO at 2.2 Å", "on_the_relaxed_bare_face": "each element's outermost atom lies at a depth of 0.0 Å for O, 0.2 Å for Hf and 0.8 Å for Si", "note": "The lattice lengths are the unstrained crystal's, and the bare levels the strained film's.", "hse06_gap_eV": 7.29, "r2scan_rvv10_gap_without_spin_orbit_coupling_eV": 6.06, "spin_orbit_coupling_included": true, "bare_ionisation_energy_eV": 7.46, "bare_electron_affinity_eV": 0.17}, "fit": "3 cells of HfSiO₄(101) on 2 of Cu₃TaSe₄(110), with [1-1-1] along [001], in 89.3 Å² and 260 atoms; the film is strained by +3.5% and −1.0% in the plane and −1.1% along its normal", "values": {"valence_offset_eV": -2.65, "conduction_offset_eV": 2.24, "work_of_separation_J_per_m2": 0.78, "shortest_distance_across_A": 1.96, "interface_dipole_eV": -0.51, "alignment": "straddling (type I), with the lower conduction edge in Cu₃TaSe₄ and the higher valence edge in Cu₃TaSe₄"}, "standard_errors": {}, "definitions": {"valence_offset_eV": "The film's valence edge less the substrate's.", "conduction_offset_eV": "The film's conduction edge less the substrate's.", "work_of_separation_J_per_m2": "The energy to part the interface into two relaxed slabs, with the film still strained.", "shortest_distance_across_A": "The shortest distance between an atom of the substrate and one of the film.", "interface_dipole_eV": "How far joining raises the film's levels against the substrate's, from where a common vacuum level puts them."}, "search": ["the learned potential PET-MAD, with D3's dispersion, relaxed 32 placings, and has a work of separation of 0.84 J/m² for this one", "Cu₃TaSe₄ ends, before relaxing and in one cell of its face, in CuSe, CuTaSe₂ at 2.0 Å (the cut goes through a plane of Cu₂Se₂, and leaves it partly filled, with CuSe)", "HfSiO₄ ends, before relaxing and in one cell of its face, in Hf, O₃ at 0.4 Å, SiO at 1.1 Å, SiO at 2.2 Å"], "other_endings": [], "bonding": "shortest distance across 1.96 Å (O–Cu, the film's atom first); contacts within 1.17 times their covalent radii and 0.7 Å of both atoms' shortest: O–Cu 4.5 per nm² at 1.96–2.16 Å, Hf–Se 3.4 per nm² at 2.75–3.03 Å", "structure": {"cell_A": [[5.619, 0.0, 0.0], [0.0, 15.894, 0.0], [0.0, 0.0, 56.0]], "symbols": "Se Cu Cu Ta Se Se Se Cu Cu Se Cu Ta Se Se Se Cu Cu Se Cu Ta Se Se Se Cu Cu Se Cu Ta Se Se Se Cu Cu Se Cu Ta Se Se Cu Se Se Cu Cu Ta Se Se Se Cu Cu Se Cu Ta Se Se Se Cu Cu Se Cu Ta Se Se Se Cu Cu Se Cu Ta Se Se Se Cu Cu Se Cu Ta Se Se Cu Se Hf O O O O Si Si O O O O Hf Hf O O O O Si Si O O O O Hf Hf O O O O Si Si O O O O Hf Hf O O O O Si Si O O O O Hf Hf O O O O Si Si O O O O Hf Hf O O O O Si Si O O O O Hf Hf O O O O Si Si O O O O Hf Hf O O O O Si Si O O O O Hf Hf O O O O Si Si O O O O Hf Hf O O O O Si Si O O O O Hf Hf O O O O Si Si O O O O Hf Hf O O O O Si Si O O O O Hf Hf O O O O Si Si O O O O Hf Hf O O O O Si Si O O O O Hf Hf O O O O Si Si O O O O Hf", "substrate_atoms": 80, "positions_from_the_learned_potential_A": [[4.29, 4.2, 7.11], [3.06, 6.09, 7.6], [0.01, 4.0, 9.12], [2.81, 3.97, 9.07], [1.39, 6.02, 9.22], [1.41, 2.01, 9.06], [4.22, 0.0, 11.1], [2.75, 1.96, 11.08], [2.86, 5.93, 11.14], [4.2, 3.93, 11.09], [0.0, 0.0, 13.09], [2.81, 0.0, 13.09], [1.4, 2.0, 13.09], [1.4, 5.95, 13.09], [4.22, 3.97, 15.07], [2.81, 5.96, 15.08], [2.81, 1.99, 15.08], [4.22, 0.0, 15.09], [0.0, 3.97, 17.06], [2.81, 3.97, 17.06], [1.4, 5.97, 17.06], [1.4, 1.98, 17.06], [4.22, 0.0, 19.04], [2.81, 1.99, 19.05], [2.81, 5.96, 19.05], [4.22, 3.97, 19.06], [0.0, 0.0, 21.04], [2.81, 0.0, 21.04], [1.4, 2.0, 21.04], [1.4, 5.95, 21.04], [4.33, 4.16, 22.98], [2.74, 6.0, 23.21], [3.09, 2.14, 22.73], [4.27, 0.02, 23.0], [0.32, 3.8, 24.74], [3.08, 3.63, 25.04], [1.67, 5.64, 25.55], [1.63, 1.8, 24.58], [3.55, 3.88, 27.63], [4.76, 2.43, 26.36], [4.29, 12.15, 7.11], [3.06, 14.04, 7.6], [0.01, 11.94, 9.12], [2.81, 11.91, 9.07], [1.39, 13.97, 9.22], [1.41, 9.96, 9.06], [4.22, 7.95, 11.1], [2.75, 9.91, 11.08], [2.86, 13.88, 11.14], [4.2, 11.88, 11.09], [0.0, 7.95, 13.09], [2.81, 7.95, 13.09], [1.4, 9.94, 13.09], [1.4, 13.9, 13.09], [4.22, 11.92, 15.07], [2.81, 13.91, 15.08], [2.81, 9.93, 15.08], [4.22, 7.95, 15.09], [0.0, 11.92, 17.06], [2.81, 11.92, 17.06], [1.4, 13.92, 17.06], [1.4, 9.92, 17.06], [4.22, 7.95, 19.04], [2.81, 9.93, 19.05], [2.81, 13.91, 19.05], [4.22, 11.92, 19.06], [0.0, 7.95, 21.04], [2.81, 7.95, 21.04], [1.4, 9.94, 21.04], [1.4, 13.9, 21.04], [4.11, 11.98, 22.89], [2.76, 14.0, 23.04], [2.74, 9.95, 23.07], [4.18, 7.98, 23.06], [0.04, 12.03, 24.7], [2.79, 12.05, 24.96], [1.39, 14.06, 25.05], [1.42, 10.07, 25.11], [2.49, 13.75, 27.27], [4.37, 12.21, 26.74], [5.54, 13.05, 48.7], [1.29, 11.63, 48.89], [4.65, 14.82, 48.89], [1.59, 14.24, 48.45], [3.92, 11.91, 48.08], [4.41, 0.34, 48.15], [1.53, 14.2, 46.87], [0.17, 13.23, 46.7], [4.26, 0.24, 46.48], [2.83, 13.64, 46.08], [1.43, 15.6, 46.07], [4.18, 12.09, 45.77], [3.21, 15.39, 44.74], [4.61, 13.88, 44.38], [0.37, 11.9, 44.39], [3.16, 11.37, 44.12], [1.66, 14.25, 43.62], [0.31, 13.33, 43.62], [2.98, 11.25, 42.52], [3.5, 15.63, 42.51], [0.13, 13.22, 42.01], [0.56, 0.12, 41.74], [2.9, 12.65, 41.7], [1.99, 14.51, 41.42], [4.7, 12.46, 40.35], [2.38, 0.38, 40.04], [3.78, 14.33, 40.07], [0.93, 13.77, 39.76], [3.18, 11.35, 39.26], [3.7, 15.73, 39.26], [0.76, 13.65, 38.16], [5.02, 12.73, 38.15], [3.52, 15.61, 37.65], [2.08, 13.11, 37.37], [0.67, 15.05, 37.34], [3.5, 11.61, 37.06], [2.47, 14.86, 35.99], [3.9, 13.37, 35.68], [5.3, 11.43, 35.71], [4.32, 0.27, 35.4], [0.95, 13.75, 34.9], [5.22, 12.83, 34.89], [4.15, 0.15, 33.8], [2.79, 15.12, 33.79], [5.07, 12.72, 33.29], [5.47, 15.51, 33.01], [2.22, 12.18, 33.02], [1.27, 13.99, 32.69], [4.02, 11.97, 31.66], [1.62, 15.76, 31.24], [3.02, 13.79, 31.32], [0.24, 13.29, 30.99], [4.26, 0.23, 30.63], [2.92, 15.16, 30.47], [0.06, 13.16, 29.36], [4.31, 12.19, 29.5], [2.89, 15.06, 28.85], [1.35, 12.55, 28.6], [5.48, 14.59, 28.61], [4.58, 0.46, 28.61], [3.66, 7.76, 48.7], [5.04, 6.33, 48.89], [2.77, 9.52, 48.89], [5.33, 8.94, 48.45], [2.04, 6.61, 48.08], [2.54, 10.94, 48.15], [5.28, 8.9, 46.87], [3.91, 7.93, 46.7], [2.39, 10.83, 46.48], [0.96, 8.34, 46.08], [5.18, 10.3, 46.07], [2.3, 6.8, 45.77], [1.33, 10.09, 44.74], [2.73, 8.58, 44.38], [4.11, 6.61, 44.39], [1.29, 6.07, 44.12], [5.41, 8.95, 43.62], [4.06, 8.04, 43.62], [1.11, 5.95, 42.52], [1.63, 10.33, 42.51], [3.88, 7.92, 42.01], [4.31, 10.71, 41.74], [1.03, 7.35, 41.7], [0.11, 9.22, 41.42], [2.82, 7.17, 40.35], [0.5, 10.97, 40.04], [1.91, 9.03, 40.07], [4.68, 8.47, 39.76], [1.31, 6.05, 39.26], [1.83, 10.43, 39.26], [4.5, 8.35, 38.16], [3.15, 7.43, 38.15], [1.65, 10.32, 37.65], [0.21, 7.81, 37.37], [4.42, 9.75, 37.34], [1.63, 6.32, 37.06], [0.59, 9.56, 35.99], [2.02, 8.07, 35.68], [3.43, 6.13, 35.71], [2.45, 10.87, 35.4], [4.7, 8.45, 34.9], [3.35, 7.53, 34.89], [2.27, 10.75, 33.8], [0.92, 9.83, 33.79], [3.19, 7.41, 33.28], [3.59, 10.19, 33.03], [0.35, 6.87, 33.0], [5.01, 8.71, 32.68], [2.16, 6.7, 31.65], [5.4, 10.44, 31.34], [1.16, 8.47, 31.28], [3.95, 7.92, 30.93], [2.45, 10.85, 30.69], [1.08, 9.91, 30.51], [3.82, 7.84, 29.28], [2.46, 6.86, 29.26], [1.02, 9.91, 28.93], [5.08, 7.15, 28.54], [3.62, 9.25, 28.56], [2.73, 11.0, 28.63], [1.79, 2.46, 48.7], [3.16, 1.03, 48.89], [0.9, 4.23, 48.89], [3.46, 3.64, 48.45], [0.17, 1.31, 48.08], [0.67, 5.64, 48.15], [3.41, 3.6, 46.87], [2.04, 2.63, 46.7], [0.51, 5.54, 46.48], [4.71, 3.04, 46.08], [3.31, 5.0, 46.07], [0.43, 1.5, 45.77], [5.08, 4.79, 44.74], [0.86, 3.28, 44.38], [2.24, 1.31, 44.39], [5.03, 0.77, 44.12], [3.54, 3.65, 43.62], [2.18, 2.74, 43.62], [4.86, 0.65, 42.52], [5.38, 5.03, 42.51], [2.0, 2.62, 42.01], [2.44, 5.41, 41.74], [4.78, 2.05, 41.7], [3.86, 3.92, 41.42], [0.95, 1.87, 40.35], [4.25, 5.67, 40.04], [0.03, 3.73, 40.07], [2.8, 3.17, 39.76], [5.06, 0.75, 39.26], [5.57, 5.14, 39.26], [2.63, 3.05, 38.16], [1.28, 2.13, 38.15], [5.4, 5.02, 37.65], [3.95, 2.51, 37.37], [2.55, 4.45, 37.34], [5.38, 1.02, 37.06], [4.34, 4.27, 35.99], [0.15, 2.77, 35.68], [1.55, 0.83, 35.71], [0.58, 5.57, 35.4], [2.83, 3.15, 34.9], [1.47, 2.24, 34.89], [0.4, 5.45, 33.8], [4.67, 4.53, 33.79], [1.31, 2.11, 33.29], [1.72, 4.91, 33.01], [4.08, 1.57, 33.0], [3.13, 3.42, 32.7], [0.24, 1.36, 31.67], [3.53, 5.17, 31.31], [4.9, 3.2, 31.33], [2.01, 2.69, 31.0], [0.6, 5.56, 30.62], [4.86, 4.62, 30.56], [1.85, 2.53, 29.39], [0.48, 1.62, 29.38], [4.8, 4.54, 28.96], [3.09, 1.8, 28.71], [1.77, 3.94, 28.57], [0.88, 5.81, 28.55]], "relaxed_positions_A": [[4.29, 4.2, 7.11], [3.06, 6.09, 7.6], [0.01, 4.0, 9.12], [2.81, 3.97, 9.07], [1.39, 6.02, 9.22], [1.41, 2.01, 9.06], [4.22, 0.0, 11.1], [2.75, 1.96, 11.08], [2.86, 5.93, 11.14], [4.2, 3.93, 11.09], [0.0, 0.0, 13.09], [2.81, 0.0, 13.09], [1.4, 2.0, 13.09], [1.4, 5.95, 13.09], [4.22, 3.97, 15.07], [2.81, 5.96, 15.08], [2.81, 1.99, 15.08], [4.22, 0.0, 15.09], [0.0, 3.97, 17.06], [2.81, 3.97, 17.06], [1.4, 5.97, 17.06], [1.4, 1.98, 17.06], [4.22, 0.0, 19.04], [2.81, 1.99, 19.05], [2.81, 5.96, 19.05], [4.22, 3.97, 19.06], [0.0, 0.0, 21.04], [2.81, 0.0, 21.04], [1.4, 2.0, 21.04], [1.4, 5.95, 21.04], [4.36, 4.13, 22.99], [2.81, 5.96, 23.13], [3.06, 2.12, 22.77], [4.27, 0.01, 23.0], [0.33, 3.83, 24.81], [3.08, 3.64, 25.06], [1.72, 5.66, 25.67], [1.62, 1.82, 24.63], [3.46, 4.02, 27.64], [4.75, 2.56, 26.47], [4.29, 12.15, 7.11], [3.06, 14.04, 7.6], [0.01, 11.94, 9.12], [2.81, 11.91, 9.07], [1.39, 13.97, 9.22], [1.41, 9.96, 9.06], [4.22, 7.95, 11.1], [2.75, 9.91, 11.08], [2.86, 13.88, 11.14], [4.2, 11.88, 11.09], [0.0, 7.95, 13.09], [2.81, 7.95, 13.09], [1.4, 9.94, 13.09], [1.4, 13.9, 13.09], [4.22, 11.92, 15.07], [2.81, 13.91, 15.08], [2.81, 9.93, 15.08], [4.22, 7.95, 15.09], [0.0, 11.92, 17.06], [2.81, 11.92, 17.06], [1.4, 13.92, 17.06], [1.4, 9.92, 17.06], [4.22, 7.95, 19.04], [2.81, 9.93, 19.05], [2.81, 13.91, 19.05], [4.22, 11.92, 19.06], [0.0, 7.95, 21.04], [2.81, 7.95, 21.04], [1.4, 9.94, 21.04], [1.4, 13.9, 21.04], [4.11, 11.99, 22.91], [2.76, 14.01, 23.05], [2.76, 9.95, 23.06], [4.19, 7.98, 23.06], [0.01, 12.01, 24.75], [2.74, 12.05, 24.94], [1.35, 14.07, 25.06], [1.4, 10.06, 25.09], [2.43, 13.8, 27.27], [4.3, 12.19, 26.75], [5.5, 13.04, 48.72], [1.26, 11.62, 48.92], [4.61, 14.81, 48.91], [1.55, 14.23, 48.48], [3.88, 11.89, 48.1], [4.38, 0.33, 48.18], [1.5, 14.19, 46.9], [0.14, 13.22, 46.73], [4.23, 0.23, 46.51], [2.8, 13.63, 46.11], [1.4, 15.59, 46.1], [4.14, 12.08, 45.79], [3.17, 15.37, 44.77], [4.57, 13.87, 44.41], [0.33, 11.89, 44.41], [3.13, 11.36, 44.15], [1.63, 14.24, 43.65], [0.28, 13.32, 43.64], [2.95, 11.24, 42.55], [3.47, 15.61, 42.54], [0.1, 13.2, 42.04], [0.53, 0.1, 41.76], [2.87, 12.64, 41.73], [1.95, 14.5, 41.45], [4.66, 12.45, 40.38], [2.35, 0.36, 40.07], [3.75, 14.32, 40.1], [0.9, 13.76, 39.79], [3.15, 11.34, 39.29], [3.67, 15.72, 39.28], [0.72, 13.63, 38.18], [4.99, 12.71, 38.18], [3.49, 15.6, 37.68], [2.05, 13.1, 37.4], [0.64, 15.04, 37.37], [3.47, 11.6, 37.09], [2.43, 14.85, 36.02], [3.86, 13.36, 35.71], [5.27, 11.42, 35.74], [4.29, 0.26, 35.43], [0.92, 13.74, 34.93], [5.19, 12.82, 34.92], [4.11, 0.14, 33.82], [2.76, 15.11, 33.82], [5.03, 12.71, 33.32], [5.44, 15.5, 33.04], [2.19, 12.17, 33.05], [1.24, 13.98, 32.71], [3.99, 11.96, 31.68], [1.59, 15.74, 31.27], [3.0, 13.78, 31.36], [0.22, 13.28, 31.02], [4.23, 0.23, 30.65], [2.89, 15.15, 30.5], [0.03, 13.16, 29.39], [4.29, 12.18, 29.54], [2.86, 15.03, 28.88], [1.32, 12.54, 28.63], [5.45, 14.58, 28.64], [4.54, 0.45, 28.62], [3.63, 7.75, 48.72], [5.0, 6.32, 48.92], [2.74, 9.51, 48.91], [5.3, 8.93, 48.48], [2.01, 6.6, 48.1], [2.51, 10.93, 48.18], [5.25, 8.89, 46.9], [3.88, 7.92, 46.73], [2.35, 10.82, 46.51], [0.93, 8.33, 46.11], [5.15, 10.29, 46.1], [2.27, 6.78, 45.79], [1.3, 10.08, 44.77], [2.7, 8.57, 44.41], [4.08, 6.59, 44.41], [1.25, 6.06, 44.15], [5.38, 8.94, 43.65], [4.02, 8.02, 43.64], [1.08, 5.94, 42.55], [1.6, 10.32, 42.54], [3.85, 7.91, 42.04], [4.28, 10.7, 41.76], [1.0, 7.34, 41.73], [0.08, 9.21, 41.45], [2.79, 7.15, 40.38], [0.47, 10.96, 40.07], [1.87, 9.02, 40.1], [4.64, 8.46, 39.79], [1.28, 6.04, 39.29], [1.79, 10.42, 39.28], [4.47, 8.34, 38.18], [3.12, 7.42, 38.18], [1.62, 10.3, 37.68], [0.17, 7.8, 37.4], [4.39, 9.74, 37.37], [1.6, 6.31, 37.09], [0.56, 9.55, 36.02], [1.99, 8.06, 35.71], [3.39, 6.12, 35.74], [2.42, 10.86, 35.43], [4.67, 8.44, 34.93], [3.31, 7.52, 34.92], [2.24, 10.73, 33.82], [0.89, 9.81, 33.82], [3.15, 7.4, 33.31], [3.56, 10.18, 33.06], [0.31, 6.86, 33.03], [4.98, 8.7, 32.69], [2.12, 6.68, 31.67], [5.38, 10.43, 31.37], [1.14, 8.47, 31.32], [3.93, 7.91, 30.96], [2.42, 10.84, 30.72], [1.06, 9.9, 30.55], [3.79, 7.83, 29.31], [2.42, 6.85, 29.31], [1.0, 9.9, 28.96], [5.04, 7.14, 28.56], [3.58, 9.24, 28.6], [2.7, 11.0, 28.64], [1.76, 2.45, 48.72], [3.13, 1.02, 48.92], [0.87, 4.22, 48.91], [3.43, 3.63, 48.48], [0.14, 1.3, 48.1], [0.63, 5.63, 48.18], [3.37, 3.59, 46.9], [2.01, 2.62, 46.73], [0.48, 5.52, 46.51], [4.67, 3.03, 46.11], [3.27, 4.99, 46.1], [0.4, 1.49, 45.79], [5.05, 4.78, 44.77], [0.83, 3.27, 44.41], [2.21, 1.3, 44.41], [5.0, 0.76, 44.15], [3.51, 3.64, 43.65], [2.15, 2.73, 43.64], [4.82, 0.64, 42.55], [5.34, 5.02, 42.54], [1.97, 2.61, 42.04], [2.4, 5.4, 41.76], [4.74, 2.04, 41.73], [3.83, 3.91, 41.45], [0.92, 1.86, 40.38], [4.22, 5.66, 40.07], [0.0, 3.72, 40.1], [2.77, 3.16, 39.79], [5.02, 0.74, 39.29], [5.54, 5.12, 39.28], [2.6, 3.04, 38.18], [1.24, 2.12, 38.18], [5.36, 5.01, 37.68], [3.92, 2.5, 37.4], [2.52, 4.44, 37.37], [5.35, 1.01, 37.09], [4.31, 4.25, 36.02], [0.12, 2.76, 35.71], [1.52, 0.82, 35.74], [0.54, 5.56, 35.43], [2.8, 3.14, 34.93], [1.44, 2.22, 34.92], [0.37, 5.44, 33.82], [4.63, 4.52, 33.82], [1.27, 2.09, 33.32], [1.69, 4.89, 33.05], [4.04, 1.56, 33.03], [3.1, 3.4, 32.71], [0.2, 1.35, 31.69], [3.5, 5.16, 31.35], [4.88, 3.19, 31.37], [1.99, 2.67, 31.03], [0.57, 5.56, 30.67], [4.84, 4.62, 30.6], [1.81, 2.51, 29.42], [0.42, 1.61, 29.42], [4.76, 4.56, 29.0], [3.03, 1.76, 28.73], [1.71, 3.94, 28.64], [0.84, 5.8, 28.57]], "largest_force_eV_per_A": 0.062}, "notes_on_the_results": {"warnings": ["Cu₃TaSe₄'s bare levels, and so the dipole, are those of its partly filled plane, and may be far from a real surface's. So may the line-up, where the crystals hardly bond.", "The joined cell has rearranged, moving an atom of Cu in Cu₃TaSe₄ by 2.1 Å, and another search could end elsewhere."]}, "run_times": ["structure search with the learned potential PET-MAD and D3 (260 atoms): 895 s on 16 vCPUs (AMD EPYC).", "r²SCAN+rVV10 potentials and edges of a bulk crystal in our DFT code, 2 runs (8 to 12 atoms): 5 to 7 s each on 16 vCPUs (AMD EPYC).", "HSE06 band edges of a bulk crystal in our DFT code, 2 runs (8 to 12 atoms): 12 to 29 s each on 16 vCPUs (AMD EPYC, Intel Xeon).", "r²SCAN+rVV10 relaxation of a slab in our DFT code, 4 runs (80 to 260 atoms): 125 to 4,326 s each on 16 vCPUs (AMD EPYC, Intel Xeon).", "r²SCAN+rVV10 single point of a slab in our DFT code, 3 runs (80 to 260 atoms): 59 to 740 s each on 16 vCPUs (AMD EPYC, Intel Xeon)."]}